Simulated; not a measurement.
{"subject": "Segregation of Ta to the Σ11 (113)[1-10] symmetric tilt boundary of Cu (fcc)", "series": ["Guests at the Σ11 (113)[1-10] symmetric tilt boundary of Cu (fcc), in which the guest changes", "Ta at the grain boundaries of Cu (fcc), in which the boundary changes", "Ta at the Σ11 (113)[1-10] symmetric tilt boundary of fcc metals, in which the host changes"], "method": "Plane-wave PAW r²SCAN, at a cutoff of 450 eV, with no spin–orbit coupling, zero-point energy or entropy. The periodic cell has 176 sites and one guest for every 0.85 nm² of the boundary, 9.8 Å from its images. Its size is fixed, and its second boundary, whose atoms are held, is 12.0 Å away. The learned potential PET-MAD proposed forms at the boundary from 19 starts. r²SCAN relaxed 4 of those forms, mostly the likeliest to be lowest. The perfect crystal, in a cell of 108 sites, was searched likewise. The starts had the guest both on sites and in holes, and an atom that it replaces goes to the perfect crystal. A guest beside a vacancy wasn't tried, and a large one may lie lower there. Relaxations ran to 0.015 eV/Å, looser than the program's default, on 4 k-points with a Gaussian smearing of 0.25 eV. Each energy is a single point on 30 k-points, at a smearing of 0.15 eV, with a search for lower electronic states, extrapolated to no smearing. In those the program solves a few k-points and interpolates to the rest, which isn't its default, and the search's trials take a coarser mesh. The other cells' meshes are about as dense. The other methods are such single points on r²SCAN's lowest structures, scaled to their own volume of Cu: PBEsol (360 eV, lengths × 0.9964) and RPBE (360 eV, lengths × 1.0269). Neighbours are an element's atoms up to 1.25 times as far as its nearest. A segregation energy is a form's energy less that of the guest's lowest form in the perfect crystal, so a negative one means that the boundary binds it. Whether the guest would dissolve or precipitate isn't tested.", "known_errors": "In our tests on 14 cases in metals, twice the area moved the lowest segregation energy by 0.04 eV on average (6% of the mean size, and at most 0.20 eV), and the change in the work of separation by 0.05 eV on average (5% of the mean size, and at most 0.39 eV). Harder searches on other potentials found a form over 0.05 eV lower, in the bulk or at the boundary, in none of 40 random cases, and on the faces in 1 of 40.", "lab_check": "This sort missed its lab check, of segregation energies in metals. Differences between guests' enthalpies in one metal were off by 0.43 eV, or 139% of their measured size. The median of three of our higher-energy boundaries stood for a polycrystal. Ours is the lowest site's energy at 0 K, while a measurement is made hot, and averages over many sites.", "clean_boundary": {"method": "r²SCAN", "crystal": "fcc", "sigma": 11, "disorientation_deg": 50.48, "energy_J_m2": 0.348, "excess_volume_A": 0.14, "work_of_separation_J_m2": 3.36, "roomiest_hole_radius_A": 1.92, "roomiest_hole_radius_in_the_bulk_A": 1.79, "repeat_in_coincidence_cells": 1, "found_by": "A search of 2,376 trials on interatomic potentials, ranked by the learned PET-MAD, varied the grains' slide, the boundary's number of atoms and its repeat, at the crystal's composition. r²SCAN relaxed the lowest candidates, and this is the lowest of those that ended soundly, or the simplest that ties with it."}, "in_the_perfect_crystal": [{"form": "in place of Cu", "r²SCAN": {"site_without_the_guest": {"neighbours": "12 Cu at a mean 2.53 Å", "Voronoi_volume_A3": 11.4}, "guest_to_neighbours_A": {"Cu": [2.59, 2.59, 2.59, 2.59, 2.59, 2.59, 2.59, 2.59, 2.59, 2.59, 2.59, 2.59]}, "guest_Voronoi_volume_A3": 12.3, "largest_move_of_the_host_A": 0.06, "guest_Bader_charge_e": 1.18, "guest_Hirshfeld_moment_muB": 0.0}, "PBEsol": {"guest_Hirshfeld_moment_muB": 0.0}, "RPBE": {"guest_Hirshfeld_moment_muB": 0.0}}], "at_the_boundary": [{"form": "in place of Cu, on the plane (the roomiest site)", "such_places_per_nm2": 9.43, "r²SCAN": {"site_without_the_guest": {"neighbours": "12 Cu at a mean 2.57 Å", "Voronoi_volume_A3": 12.1}, "guest_to_neighbours_A": {"Cu": [2.59, 2.59, 2.59, 2.59, 2.61, 2.61, 2.62, 2.62, 2.68, 2.68, 2.68, 2.68]}, "guest_Voronoi_volume_A3": 13.0, "largest_move_of_the_host_A": 0.1, "guest_Bader_charge_e": 1.2, "guest_Hirshfeld_moment_muB": 0.0, "segregation_energy_eV": -0.29}, "PBEsol": {"guest_Hirshfeld_moment_muB": 0.0}, "RPBE": {"guest_Hirshfeld_moment_muB": 0.0}}, {"form": "in place of Cu, 2.2 Å from the plane", "such_places_per_nm2": 18.87, "r²SCAN": {"site_without_the_guest": {"neighbours": "12 Cu at a mean 2.53 Å", "Voronoi_volume_A3": 11.5}, "guest_to_neighbours_A": {"Cu": [2.56, 2.58, 2.58, 2.59, 2.59, 2.6, 2.61, 2.61, 2.61, 2.61, 2.61, 2.62]}, "guest_Voronoi_volume_A3": 12.4, "largest_move_of_the_host_A": 0.09, "guest_Bader_charge_e": 1.16, "guest_Hirshfeld_moment_muB": 0.0, "segregation_energy_eV": -0.14}}, {"form": "in place of Cu, 1.2 Å from the plane", "such_places_per_nm2": 18.87, "r²SCAN": {"site_without_the_guest": {"neighbours": "11 Cu at a mean 2.52 Å", "Voronoi_volume_A3": 11.8}, "guest_to_neighbours_A": {"Cu": [2.46, 2.59, 2.59, 2.59, 2.6, 2.6, 2.6, 2.62, 2.63, 2.63, 2.63]}, "guest_Voronoi_volume_A3": 12.9, "largest_move_of_the_host_A": 0.17, "guest_Bader_charge_e": 1.19, "guest_Hirshfeld_moment_muB": 0.0, "segregation_energy_eV": -0.1}}, {"form": "in place of Cu, 3.3 Å from the plane (the tightest site)", "such_places_per_nm2": 18.87, "r²SCAN": {"site_without_the_guest": {"neighbours": "12 Cu at a mean 2.52 Å", "Voronoi_volume_A3": 11.4}, "guest_to_neighbours_A": {"Cu": [2.57, 2.58, 2.58, 2.58, 2.58, 2.59, 2.59, 2.6, 2.6, 2.6, 2.6, 2.6]}, "guest_Voronoi_volume_A3": 12.3, "largest_move_of_the_host_A": 0.11, "guest_Bader_charge_e": 1.17, "guest_Hirshfeld_moment_muB": 0.0, "segregation_energy_eV": -0.05}}], "lowest_form": {"segregation_energy_eV": {"r²SCAN": -0.29, "PBEsol": -0.3, "RPBE": -0.21}, "agreement": "The methods agree on the sign. In r²SCAN, PBEsol and RPBE the boundary binds the guest. They span 0.09 eV, or 30% of the largest."}, "cohesion": {"method": "The cell is parted at the weakest cut that was found for the clean boundary (others may be as weak) by 13 Å of vacuum, with a dipole correction, and relaxed. The change in the work of separation is the guest's energy on the faces less that in its lowest form at the boundary (Rice and Wang's measure), so a positive one strengthens it and a negative one embrittles it. This is ideal brittle parting, with no plasticity, and it matters only as far as the guest gathers there. r²SCAN relaxed 3 of the potential's forms on the faces.", "lab_check": "This sort passed its lab check, of the sign of a guest's effect on cohesion in metals. Most of those measurements are loose, and the size of the change is unchecked.", "with_the_guest_in_its_lowest_form_on_or_just_under_either_face": {"form": "in place of Cu, 1.9 Å beneath the outermost plane of a face", "r²SCAN": {"site_without_the_guest": {"neighbours": "12 Cu at a mean 2.52 Å", "Voronoi_volume_A3": 11.3}, "guest_to_neighbours_A": {"Cu": [2.5, 2.51, 2.57, 2.57, 2.59, 2.6, 2.6, 2.6, 2.61, 2.61, 2.64, 2.64]}, "guest_Voronoi_volume_A3": 12.2, "largest_move_of_the_host_A": 0.17, "guest_Bader_charge_e": 1.19, "guest_Hirshfeld_moment_muB": 0.0, "change_in_work_function_eV": -0.09, "segregation_energy_eV": -0.3}, "PBEsol": {"guest_Hirshfeld_moment_muB": 0.0}, "RPBE": {"guest_Hirshfeld_moment_muB": 0.0}, "change_in_work_of_separation_eV_per_guest": {"r²SCAN": -0.02, "PBEsol": 0.0, "RPBE": -0.06}, "at_this_coverage": {"r²SCAN": {"J_m2": 0.0, "percent_of_the_clean_work": -0.1}}, "agreement": "In RPBE it lowers the work of separation of the boundary. In r²SCAN and PBEsol the value is within 0.05 eV of zero. They span 0.06 eV, or 100% of the largest."}, "with_the_guest_left_where_that_cut_finds_it": {"form": "in place of Cu, in the outermost plane of a face", "r²SCAN": {"site_without_the_guest": {"neighbours": "7 Cu at a mean 2.48 Å"}, "guest_to_neighbours_A": {"Cu": [2.5, 2.54, 2.54, 2.59, 2.59, 2.59, 2.59]}, "largest_move_of_the_host_A": 0.11, "guest_Bader_charge_e": 0.94, "guest_Hirshfeld_moment_muB": 0.77, "change_in_work_function_eV": -0.13, "segregation_energy_eV": 0.94}, "PBEsol": {"guest_Hirshfeld_moment_muB": 0.0}, "RPBE": {"guest_Hirshfeld_moment_muB": 0.53}, "change_in_work_of_separation_eV_per_guest": {"r²SCAN": 1.23, "PBEsol": 1.27, "RPBE": 1.38}, "at_this_coverage": {"r²SCAN": {"J_m2": 0.23, "percent_of_the_clean_work": 6.9}}, "agreement": "The methods agree on the sign. In r²SCAN, PBEsol and RPBE it raises the work of this parting, which isn't the easiest. They span 0.15 eV, or 11% of the largest."}}, "structure": {"about": "The lowest form at the boundary, relaxed in r²SCAN, in Å, from the guest outwards. The boundary is normal to z.", "cell": [[5.057, -8.386, 0.0], [5.057, 8.386, 0.0], [0.0, 0.0, 24.006]], "atoms": "Ta 0.00 0.00 0.00; Cu -2.58 0.12 0.00; Cu 2.58 0.12 0.00; Cu 0.00 -2.27 1.23; Cu -0.01 -2.27 -1.23; Cu 1.28 -0.28 -2.26; Cu 1.28 -0.28 2.26; Cu -1.29 -0.28 2.26; Cu -1.29 -0.28 -2.26; Cu 1.28 2.02 -1.21; Cu 1.28 2.02 1.21; Cu -1.28 2.02 1.21; Cu -1.29 2.02 -1.20; Cu 2.51 -2.17 -1.19; Cu -2.51 -2.17 1.19; Cu 2.52 -2.17 1.19; Cu -2.52 -2.17 -1.19; Cu -0.01 1.63 -3.33; Cu 0.00 1.63 3.33; Cu 1.26 -4.13 0.00; Cu -1.26 -4.13 0.00; Cu 3.79 -0.27 -2.22; Cu 3.80 -0.27 2.22; Cu 1.25 -2.56 -3.36; Cu 1.26 -2.56 3.36; Cu -1.27 -2.56 3.36; Cu -1.27 -2.56 -3.36; Cu -3.80 -0.27 2.22; Cu -3.81 -0.27 -2.22; Cu -0.01 -0.65 4.40; Cu -0.01 -0.65 -4.40; Cu 3.80 2.01 -1.20; Cu -3.80 2.01 1.20; Cu 3.81 2.01 1.20; Cu -3.81 2.01 -1.20; Cu 1.27 4.29 0.00; Cu -1.27 4.29 0.00; Cu 2.53 1.63 -3.34; Cu 2.53 1.63 3.34; Cu -2.54 1.64 3.34; Cu -0.01 3.93 -2.21; Cu 0.00 3.93 2.21; Cu -2.55 1.64 -3.34; Cu 0.00 -4.50 2.24; Cu -0.01 -4.50 -2.24; Cu 2.53 -0.66 -4.41; Cu 2.53 -0.65 4.41; Cu -2.55 -0.65 4.41; Cu -2.55 -0.65 -4.41; Cu 2.53 3.94 -2.22; Cu 2.54 3.94 2.22; Cu -2.54 3.94 2.22; Cu -2.55 3.94 -2.22; Cu 1.25 1.25 -5.48; Cu 1.25 1.25 5.48; Cu -1.28 1.25 5.48; Cu -1.28 1.25 -5.48; Cu 1.25 3.54 -4.38; Cu 1.26 3.54 4.38; Cu -1.27 3.54 4.38; Cu -1.27 3.54 -4.38; Cu -0.01 -2.95 5.49; Cu -0.01 -2.95 -5.49; Cu -0.01 6.20 -1.20; Cu 0.00 6.20 1.20; Cu 1.25 -4.85 -4.39; Cu 1.26 -4.85 4.39; Cu -1.27 -4.84 4.39; Cu -1.28 -4.85 -4.39; Cu 2.52 -2.95 -5.49; Cu 2.52 -2.95 5.49; Cu -2.55 -2.94 -5.49; Cu -2.54 -2.94 5.49; Cu 1.25 -1.04 6.54; Cu 1.25 -1.04 -6.54; Cu -1.28 -1.04 6.54; Cu -1.28 -1.04 -6.54; Cu 3.78 1.25 -5.49; Cu 3.78 1.25 5.49; Cu -3.80 1.25 5.49; Cu -3.81 1.25 -5.49; Cu 1.26 5.83 -3.33; Cu -1.27 5.83 3.33; Cu 1.26 5.83 3.33; Cu -1.28 5.83 -3.33; Cu -0.02 3.15 -6.53; Cu -0.02 3.15 6.53; Cu 0.00 -6.77 3.35; Cu -0.01 -6.77 -3.35; Cu 3.78 -1.04 -6.55; Cu 3.79 -1.04 6.55; Cu -3.81 -1.04 6.55; Cu -3.82 -1.04 -6.55; Cu 2.51 3.16 -6.54; Cu 2.51 3.16 6.54; Cu -0.02 0.86 -7.64; Cu -0.02 0.86 7.64; Cu -2.54 3.16 6.54; Cu -2.54 3.16 -6.54; Cu -0.01 5.44 -5.48; Cu -0.01 5.44 5.48; Cu 2.51 0.86 -7.64; Cu 2.51 0.86 7.64; Cu -2.55 0.86 7.64; Cu -2.55 0.86 -7.64; Cu 0.00 -8.31 0.00; Cu -0.01 -5.23 6.54; Cu -0.02 -5.23 -6.54; Cu 1.25 -3.33 7.64; Cu 1.24 -3.33 -7.64; Cu -1.29 -3.33 -7.64; Cu -1.28 -3.33 7.64; Cu -0.02 -1.42 8.68; Cu -0.02 -1.42 -8.68; Cu -0.01 7.73 -4.39; Cu -0.01 7.73 4.39; Cu 2.50 -1.42 -8.68; Cu 2.50 -1.42 8.68; Cu -2.55 -1.42 -8.68; Cu -2.55 -1.42 8.68; Cu 1.24 2.77 -8.68; Cu 1.24 2.77 8.68; Cu -1.29 2.77 -8.68; Cu -1.29 2.77 8.68; Cu 1.24 5.05 -7.64; Cu 1.24 5.05 7.64; Cu -1.28 5.05 7.64; Cu -1.28 5.05 -7.64; Cu 1.24 0.48 9.80; Cu 1.24 0.48 -9.80; Cu -1.29 0.48 -9.80; Cu -1.29 0.48 9.80; Cu 1.24 -5.61 8.68; Cu 1.24 -5.61 -8.68; Cu -1.29 -5.61 8.68; Cu -1.29 -5.61 -8.68; Cu -0.03 -3.71 9.81; Cu -0.03 -3.71 -9.81; Cu 3.77 0.48 -9.80; Cu 3.77 0.48 9.80; Cu -3.82 0.48 -9.80; Cu -3.82 0.48 9.80; Cu -0.02 -7.52 7.64; Cu -0.02 -7.52 -7.64; Cu 2.50 -3.71 9.81; Cu 2.50 -3.71 -9.81; Cu -2.56 -3.71 9.80; Cu -2.56 -3.71 -9.81; Cu -0.03 4.67 -9.80; Cu -0.03 4.67 9.80; Cu 1.23 -1.80 -10.81; Cu 1.23 -1.80 10.81; Cu -1.29 -1.80 -10.81; Cu -1.29 -1.80 10.81; Cu -0.03 2.40 -10.81; Cu -0.03 2.40 10.81; Cu -0.02 6.96 -8.69; Cu -0.02 6.96 8.69; Cu 2.50 2.40 -10.81; Cu 2.50 2.40 10.81; Cu -2.56 2.40 -10.81; Cu -2.56 2.40 10.81; Cu 3.76 -1.80 -10.81; Cu 3.76 -1.80 10.81; Cu -3.82 -1.80 -10.81; Cu -3.82 -1.80 10.81; Cu -0.03 0.12 12.00; Cu 2.50 0.12 12.00; Cu -2.56 0.12 12.00; Cu -0.03 -5.99 -10.81; Cu -0.03 -5.99 10.81; Cu 1.23 -4.07 12.00; Cu -1.29 -4.07 12.00; Cu 1.23 4.32 12.00; Cu -1.29 4.32 12.00; Cu -0.03 -8.26 12.00"}, "run_times": ["relaxations with the learned potential PET-MAD, which propose the guest's sites, 3 runs (108 to 176 atoms): 130 to 495 s each on 16 vCPUs (AMD EPYC).", "r²SCAN relaxation, 5 runs (108 to 176 atoms): 95 to 391 s each on 8 vCPUs (AMD EPYC).", "r²SCAN single point, with a search for lower electronic states, in the DFT code, 3 runs (108 to 176 atoms): 354 to 761 s each on 16 vCPUs (AMD EPYC).", "PBEsol stresses of the perfect crystal, for its lattice, in the DFT code (1 atoms): 4 s on 16 vCPUs (AMD EPYC).", "PBEsol single point, with a search for lower electronic states, in the DFT code, 2 runs (108 atoms): 319 to 618 s each on 8 vCPUs (AMD EPYC).", "RPBE stresses of the perfect crystal, for its lattice, in the DFT code (1 atoms): 5 s on 16 vCPUs (AMD EPYC).", "RPBE single point, with a search for lower electronic states, in the DFT code, 2 runs (108 atoms): 466 to 627 s each on 8 vCPUs (AMD EPYC).", "r²SCAN relaxation, 7 runs (176 atoms): 170 to 864 s each on 16 vCPUs (AMD EPYC).", "r²SCAN relaxation, 3 runs (176 atoms): 9 to 19 s each on one H200.", "r²SCAN single point, with a search for lower electronic states, in the DFT code, 6 runs (176 atoms): 34 to 62 s each on one H200.", "PBEsol single point, with a search for lower electronic states, in the DFT code, 3 runs (176 atoms): 29 to 58 s each on one H200.", "PBEsol single point, with a search for lower electronic states, in the DFT code (176 atoms): 531 s on 16 vCPUs (AMD EPYC).", "RPBE single point, with a search for lower electronic states, in the DFT code, 3 runs (176 atoms): 27 to 45 s each on one H200.", "RPBE single point, with a search for lower electronic states, in the DFT code (176 atoms): 399 s on 16 vCPUs (AMD EPYC).", "r²SCAN relaxation, in which at least one calculation stopped for want of memory: 641 s on 16 vCPUs (AMD EPYC).", "r²SCAN single point, with a search for lower electronic states, in the DFT code (176 atoms): 83 s on one H100.", "PBEsol single point, with a search for lower electronic states, in the DFT code (176 atoms): 31 s on one H100.", "RPBE single point, with a search for lower electronic states, in the DFT code (176 atoms): 37 s on one H100."]}